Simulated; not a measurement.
{"reaction": "SiCl3(CH2CH2CH3) + Si(OH)(NH2)3 → Si(NH2)3(OSiCl2(CH2CH2CH3)) + HCl", "site": "Si(OH)(NH2)3 stands for a silanol on nitride. The surface is silicon nitride.", "what": "Exchange. It breaks Si–Cl and H–O, and makes Si–O and H–Cl.", "about": "In area-selective deposition, unwanted growth often starts at a few sites or flaws of the surface that should stay bare. This is one first reaction at such a site, of a precursor, a fragment of one, an inhibitor, a co-reactant or a by-product. The second reactant is a small molecule that stands for one site of a surface, and its other groups only cap the bonds that would go on into the solid. It's free in the gas, so it lacks the solid's stiffness, crowding and neighbouring sites, and a cap that bends round and binds can set a value or a trend. Each molecule is taken as a monomer, though some dimerise, as many of Al's do. The entropies and rates are those of two free molecules, so they don't give a chance of sticking to a surface. The reaction was listed by rule, so the same pair may react faster in another way, and its molecules may never have been made. A complex may be held by a cap, and needn't be the lowest. Formulas show which atoms were joined at the start, and no multiple bonds.", "method": {"program": "PySCF 2.15.1, in Gaussian basis sets with density fitting. Elements beyond Kr have scalar-relativistic core potentials, and lighter ones no relativity.", "search": "The learned potential OrbMol-v2 searched each molecule's shapes, conformers and spins. It sought the path from random guesses with the bonds half made, and by drawing the free molecules together, and followed each saddle down on both sides. Isomers of one complex are taken to interconvert freely.", "structures": "The lowest few forms of each molecule and the lowest path's saddles were relaxed in ωB97X-D3(BJ), in def2-TZVP with def2-SVP on C and H. So were that path's intermediates, and the reactants' complex and the deepest one where the potential binds them by over 34 kJ/mol, in one whole spin. That functional also gave the harmonic vibrations (by finite differences), the dipoles, the Mayer bond orders and the Hirshfeld charges, whose free atoms are spherical, spin-restricted Hartree–Fock ones.", "energies": "Single points on those structures in def2-TZVPD, with no counterpoise correction. ωB97M-V is the main method, and each molecule has the spin that is lowest in it. Open shells are unrestricted, and so is a singlet saddle, pair's complex or molecule with a partly filled d shell, where ωB97X-D3(BJ) finds that lower. Those states were tested for stability only in that functional, from which the others start. The d⁰ molecules of Cr, Ru and Os were tested too, unless a doubt says otherwise, but are taken as open shells only where all four functionals prefer that by 8 kJ/mol or more, since exact exchange favours it. Other singlet molecules are restricted and untested. r²SCAN has no exact exchange, and usually puts barriers too low. Spin–orbit coupling is left out, but for the levels of free O, OH and halogen atoms, which are from separate first-order PBE0 runs in our DFT code.", "thermal_terms": "Ideal gases at 1 bar, of rigid rotors with unscaled harmonic vibrations, each in one conformer. The entropy of modes under about 100 cm⁻¹ is damped by Grimme's formula. All the methods share these terms.", "rates": "Transition-state theory from the free reactants over each saddle, with Eckart's tunnelling. That is in series with their meeting, as hard spheres 5 Å across, and with the products' parting, by detailed balance with such a meeting (or for a single product, with its falling apart at kT/h). They're forward rates, in the limit of high pressure, with any complex in a steady state. An error of 10 kJ/mol changes one eightfold at 300 °C. The shared entropies' error can be tenfold too, and isn't in the spread."}, "known_errors": ["Against measurements on small molecules, ωB97M-V missed three of our five marks. Its reaction enthalpies are off by 7 kJ/mol on average (8%) in 27 cases with no transition metal, which passed, and by 20 (24%) in 14 with one, which missed. Its 16 rates of abstraction are off threefold on average, which passed. Its 12 other rates are off twentyfold, and their changes between like cases by 106%, which missed. The worst are its only two of transition metals: Ti(NMe2)4 with NH3 is ten million times too slow, for no known reason, and Fe(CO)4 with H2, which changes spin, 20,000 times too fast. Its 20 activation energies are off by 7 kJ/mol (42%), which missed. In that order CCSD(T), which lacks that Ti case, is off by 6%, 16%, elevenfold, eightfold and 21%. Four more cases have no calculated rate. Nearly all the rates are of silanes and germanes, and none is of Mo, W, Ru, Rh or Ir, nor of an exchange between centres, a silylation, an addition to an oxo or a transfer of O.", "In 47 random cases with a rate, most of them small, a separate search from other random starts gave one over ten times higher in 1 (2%), by 300,000 times, and over ten times lower in 2.", "DFT refines only the potential's lowest saddle for a stage, unless that fails. ", "No site's model was checked against a measurement on a surface. So a small difference between two sites may be chance."], "molecules": {"SiCl3(CH2CH2CH3)": {"spin": "singlet", "reacting_bonds": ["Si–Cl 2.04 Å, order 1.20"], "charges_e": ["Si +0.36"], "dipole_D": 2.25, "symmetry_number": 1}, "Si(OH)(NH2)3": {"spin": "singlet", "reacting_bonds": ["H–O 0.96 Å, order 0.94"], "dipole_D": 1.44, "symmetry_number": 1}, "Si(NH2)3(OSiCl2(CH2CH2CH3))": {"spin": "singlet", "reacting_bonds": ["Si–O 1.61 Å, order 1.26"], "charges_e": ["Si +0.43"], "dipole_D": 1.9, "symmetry_number": 1}, "HCl": {"spin": "singlet", "reacting_bonds": ["H–Cl 1.28 Å, order 0.99"], "dipole_D": 1.26, "symmetry_number": 1}}, "reaction_enthalpy_at_298_K_kJ_mol": {"ωB97M-V": -43.4, "PW6B95-D3(BJ)": -42.4, "PBE0-D3(BJ)": -37.8, "r²SCAN-D4": -41.8, "range": "5.6 kJ/mol, 14% of their mean size", "signs": "agree"}, "of_which_zero_point_kJ_mol": -9.1, "reaction_entropy_at_298_K_J_mol_K": -38.9, "ωB97M-V_reaction_free_energy_at_1_bar_kJ_mol": {"100 °C": -28.0, "200 °C": -22.9, "300 °C": -17.6, "400 °C": -12.2}, "paths": [{"whole_spin": "singlet", "tries": 224, "path": "The lowest found. A lower one may exist.", "stages": [{"saddle_between": "the reactants' complex and the products' complex, by descents on the potential, whose saddle is like this one", "imaginary_mode_cm-1": "166i", "enthalpy_over_the_free_reactants_at_298_K_kJ_mol": {"ωB97M-V": 35.1, "PW6B95-D3(BJ)": 35.8, "PBE0-D3(BJ)": 33.5, "r²SCAN-D4": 34.1, "range": "2.3 kJ/mol, 7% of their mean size", "signs": "agree"}, "of_which_zero_point_kJ_mol": -0.7, "entropy_at_298_K_J_mol_K": -193.6, "parting": ["Si–Cl 2.59 Å, order 0.50", "H–O 1.04 Å, order 0.67"], "forming": ["Si–O 1.74 Å, order 0.90", "H–Cl 1.80 Å, order 0.31"], "charge_on_the_first_reactants_atoms_e": -0.25, "structure_Å": "C 0.00 0.00 0.00; H 0.15 -0.29 -1.05; H 0.16 -0.90 0.62; H -1.05 0.31 0.12; C 0.96 1.12 0.40; H 0.77 2.01 -0.22; H 0.77 1.41 1.44; C 2.43 0.71 0.24; H 2.66 0.47 -0.81; H 2.65 -0.18 0.85; Si 3.58 2.05 0.81; Cl 3.60 1.64 2.90; Cl 5.58 1.93 0.42; Cl 3.25 3.12 -1.53; N 5.00 4.83 2.62; H 5.27 4.31 3.44; H 5.69 4.75 1.89; Si 3.35 4.91 2.23; N 3.03 6.35 1.42; H 3.75 7.04 1.25; H 2.15 6.58 0.98; N 2.26 4.61 3.48; H 2.14 3.70 3.89; H 1.90 5.37 4.05; O 3.00 3.67 1.04; H 2.93 3.94 0.04"}], "lowest_complexes_found": [{"what": "the products' complex", "enthalpy_over_the_free_reactants_at_298_K_kJ_mol": {"ωB97M-V": -78.6, "PW6B95-D3(BJ)": -78.8, "PBE0-D3(BJ)": -84.9, "r²SCAN-D4": -88.5, "range": "9.9 kJ/mol, 12% of their mean size", "signs": "agree"}, "entropy_at_298_K_J_mol_K": -179.1, "parting": ["Si–Cl 4.50 Å, order 0.00", "H–O 3.28 Å, order 0.00"], "forming": ["Si–O 1.61 Å, order 1.23", "H–Cl 1.37 Å, order 0.81"], "charge_on_the_first_reactants_atoms_e": -0.09}]}], "rates": {"°C": [100, 200, 300, 400], "log10_rate_constant_cm3_per_molecule_and_s": {"ωB97M-V": [-21.6, -20.5, -19.8, -19.2], "PW6B95-D3(BJ)": [-21.7, -20.5, -19.8, -19.3], "PBE0-D3(BJ)": [-21.3, -20.3, -19.6, -19.1], "r²SCAN-D4": [-21.4, -20.4, -19.7, -19.2], "range": [0.4, 0.2, 0.2, 0.2]}, "ωB97M-V_log10_chance_per_collision": [-12.0, -11.0, -10.3, -9.8], "ωB97M-V_limited_at_300_°C_by": "a saddle", "ωB97M-V_tunnelling_factor_at_the_highest_saddle": [1.0, 1.0, 1.0, 1.0]}, "doubts": ["Some of these results are doubtful; see the notes after them."], "notes_on_the_results": {"doubts": ["On the potential the singlet saddle's descent towards the reactants stops in a strained form, about 24 kJ/mol over them. The way between the two wasn't sought, so the barrier may be higher."]}, "run_times": ["search over shapes, conformers and spins, with the learned potential OrbMol-v2, 4 runs (2 to 24 atoms): 10 to 216 s each on 4 vCPUs (AMD EPYC, Intel Xeon).", "ωB97X-D3(BJ) relaxations and vibrations, and single points in four functionals, in PySCF, 2 runs (12 to 14 atoms): 212 to 528 s each on 8 vCPUs (AMD EPYC).", "ωB97X-D3(BJ) relaxations and vibrations, and single points in four functionals, in PySCF (24 atoms): 2,608 s on 16 vCPUs (AMD EPYC).", "ωB97X-D3(BJ) relaxations and vibrations, and single points in four functionals, in PySCF (2 atoms): 8 s on 4 vCPUs (AMD EPYC).", "search for a reaction's path, with the learned potential OrbMol-v2, 2 runs (26 atoms): 569 to 1,008 s each on 16 vCPUs (AMD EPYC, Intel Xeon).", "ωB97X-D3(BJ) saddle search and vibrations, and single points in four functionals, in PySCF (26 atoms): 2,643 s on 16 vCPUs (AMD EPYC).", "ωB97X-D3(BJ) relaxation of a complex, its vibrations, and single points in four functionals, in PySCF (26 atoms): 4,291 s on 16 vCPUs (AMD EPYC)."]}